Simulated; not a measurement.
{"formula": "FrPH", "space_group": "P1", "property": "band gap", "method": {"name": "HSE06, without phonons or spin–orbit coupling, but for the values that name the coupling", "program": "dft", "known_error": "In our tests on 150 semiconductors to which it gave 1 to 4 eV, HSE06 missed the measured gap by 0.3 eV on average, and was up to about 1 eV too narrow in ionic ones."}, "notes": ["HSE06's band edges were sought on its k-mesh, at points where the ground state's bands lie at or near their edges, and where its own levels pointed to a narrower gap. So a place that symmetry doesn't fix is usually taken from those bands, and is only rough.", "The change that spin–orbit coupling makes to the gap is from HSE06 made self-consistent with it.", "Coordinates of k are in the reciprocal axes of the conventional cell.", "The remaining notes are on the crystal's structure and ground state.", "Nearly all the compounds of Fr from which the hull is built are copies of like elements' compounds, so a missing competing phase is likelier than usual."], "values": {"band_gap_eV": 2.42, "gap_type": "indirect", "valence_top_at": "zone-boundary point k = (0, 0.5, −0.5)", "conduction_bottom_at": "near k = (0, 0.19, 0.14)", "least_direct_gap_eV": 2.58, "least_direct_gap_at": "near k = (0.02, 0.22, 0.13)", "band_gap_with_spin_orbit_eV": 2.4, "least_direct_gap_with_spin_orbit_eV": 2.56}, "structure": {"cell": {"a": 5.513, "b": 6.369, "c": 6.73, "alpha": 87.46, "beta": 65.24, "gamma": 67.85}, "sites": [["Fr", "1a", 0, 0, 0], ["Fr", "1a", 0.0624, 0.4588, 0.4718], ["P", "1a", 0.3965, 0.3753, 0.8514], ["P", "1a", 0.687, 0.0643, 0.6173], ["H", "1a", 0.4135, 0.5522, 0.71], ["H", "1a", 0.5027, 0.0117, 0.5408]], "relaxed_in": "r²SCAN+rVV10", "starting_structure": "a guess, made by putting other elements into another crystal's structure, with its cell estimated from like compounds, by learned potentials and a fit to DFT's volumes"}, "ground_state": {"method": "r²SCAN+rVV10", "program": "dft", "energy_above_hull_meV_per_atom": 4, "band_gap_eV": 1.83, "band_gap_with_spin_orbit_eV": 1.81, "magnetic_order": "none"}, "run_times": {"this_property": ["HSE06 single point with band energies, 2 runs (6 atoms): 6 s (48 k-points, bands at 6 k-points) and 16 s (3×3×3 k-mesh, bands at 4 k-points) on 16 vCPUs.", "HSE06+SOC single point with band energies (6 atoms, 3×3×3 k-mesh, bands at 4 k-points): 11 min on 32 vCPUs (Intel Xeon).", "Together these used 6.1 vCPU-hours."]}}